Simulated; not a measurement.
{"formula": "La3NiIn5", "space_group": "P-62m", "property": "orbital make-up of the electronic states", "method": {"name": "r²SCAN, with Löwdin's projections of the states", "program": "our DFT code", "known_error": "In our tests on 61 crystals, our DFT code and VASP agreed within 0.05 eV on a centre and 1 point on a share nine times in ten, but another choice of orbitals often changes a share by 10 to 60% of itself, and typically moves a centre by 0.1 eV, or by 0.3 for an early metal's d and 0.7 for a metal's p."}, "notes": ["Our DFT code projects the states on free atoms' orbitals, made orthogonal by Löwdin's method, and our own script averages over energy, so counts and shares are approximate.", "A shell's centre is the mean energy of the middle 80% of its filled states, over all its element's atoms, and its marks are the means around their 10% and 90% points. Its count includes its share of the bonds, so a formally empty shell has one too.", "Energies are from the Fermi level, and states are counted down to −12 eV, or −17 for La 5d, In 5s and In 5p. A shell may have gaps between its marks, so its centre is a mean and needn't be a level. Weight in a distant band can pull a mark far out, and the centre too.", "Densities of states are of both spins, and are converged to about 5%, except beside narrow peaks and in dips. Those at the Fermi level are averaged over about 0.1 eV, so beside a steep edge they take in its tail.", "The rest of the states lies in shells that aren't named, such as most elements' outer s, or in no orbital, as between the atoms. Most metals' empty p shells aren't projected on, so their neighbours' counts and shares take in part of that weight.", "The d shell of La is wide enough to take in part of the neighbours' states, so its weight in the filled states and at the Fermi level can be too high.", "The f shell of La is empty in the free atom, so its count is mixed in from other states, and its weight in the filled states and at the Fermi level depends much on the projection.", "These states are calculated without spin–orbit coupling, which would split In 5p."], "structure": {"cell": {"a": 7.691, "c": 4.661}, "sites": [["La", "3f", 0.3865, 0, 0], ["Ni", "1a", 0, 0, 0], ["In", "2d", "1/3", "2/3", 0.5], ["In", "3g", 0.7678, 0, 0.5]], "relaxed_in": "r²SCAN", "starting_structure": "a guess, made by putting other elements into a known structure and scaling its cell"}, "values": {"filled_shells": {"La 5d": {"electrons_per_atom": 2.2, "centre_eV": -1.83, "lower_mark_eV": -5.6, "upper_mark_eV": -0.4}, "La 4f": {"electrons_per_atom": 0.1, "centre_eV": -1.32, "lower_mark_eV": -3.6, "upper_mark_eV": -0.3}, "Ni 3d": {"electrons_per_atom": 8.8, "centre_eV": -1.71, "lower_mark_eV": -2.2, "upper_mark_eV": -1.1}, "In 5s": {"electrons_per_atom": 1.1, "centre_eV": -5.66, "lower_mark_eV": -7.7, "upper_mark_eV": -2.7}, "In 5p": {"electrons_per_atom": 2.1, "centre_eV": -2.2, "lower_mark_eV": -5.9, "upper_mark_eV": -0.5}}, "states_at_the_fermi_level_per_eV_per_atom": 0.44, "mean_states_per_eV_per_atom_in_ranges_from_the_fermi_level": {"−1.5 to 0 eV": 0.81, "−0.3 to 0 eV": 0.35, "0 to 0.3 eV": 0.54, "0 to 1.5 eV": 0.6}, "shares_at_the_fermi_level_percent": {"La 5d": 41, "In 5p": 27, "Ni 3d": 13, "In 5s": 9, "La 4f": 4, "the rest": 5}, "states_at_the_fermi_level_per_eV_per_atom_of_its_element": {"La 5d": 0.54, "La 4f": 0.058, "Ni 3d": 0.54, "In 5s": 0.073, "In 5p": 0.22}}, "ground_state": {"method": "r²SCAN", "program": "our DFT code", "energy_above_hull_meV_per_atom": 9, "magnetic_order": "none"}, "notes_on_the_results": {"notes": ["Within 1.5 eV of the Fermi level the density of states, per eV and atom and averaged over about 0.1 eV, is highest (1.32) at the lower end of that range. Within 1.5 eV of the Fermi level it is lowest (0.33) at −0.15 eV."]}, "run_times": {"this_property": ["Our DFT code, r²SCAN single point with density of states (9 atoms, 288 k-points, 1,400-point k-mesh for the density of states): 33 s on 16 vCPUs (AMD EPYC)."]}}